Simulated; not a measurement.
{"formula": "Ti5Si3N", "space_group": "P6_3/mcm", "property": "plasma frequency and Fermi velocity", "method": {"name": "r²SCAN", "program": "The DFT code and BoltzTraP2 26.3.1", "known_error": "In our tests on 28 metals, its plasma frequencies missed the measured ones by 13% in the median and were mostly too high, most of all in the magnets Fe and FeSn, at 1.7 and 2.6 times the measured."}, "notes": ["BoltzTraP2 interpolated the bands from 210 irreducible k-points. The sums over the Fermi surface are at 300 K, without spin–orbit coupling. The plasma frequency is Drude's, unscreened. All electrons are taken to have one mean free path λ, which isn't calculated. Correlations that make electrons heavier are left out."], "structure": {"cell": {"a": 7.401, "c": 5.152}, "sites": [["Ti", "4d", "1/3", "2/3", 0], ["Ti", "6g", 0.2291, 0, 0.25], ["Si", "6g", 0.5905, 0, 0.25], ["N", "2b", 0, 0, 0]], "relaxed_in": "r²SCAN", "starting_structure": "a guess, made by putting other elements into another crystal's structure, and relaxing or resizing it with learned potentials"}, "values": {"plasma_frequency_eV": 2.57, "rms_fermi_velocity_1e5_m_per_s": 2.82, "resistivity_times_mean_free_path_1e-16_ohm_m2": 22.2, "lowest_plasma_frequency_eV": 2.28, "highest_plasma_frequency_eV": 3.07, "resistivity_times_mean_free_path_along_best_axis_1e-16_ohm_m2": 15.9, "resistivity_times_mean_free_path_along_worst_axis_1e-16_ohm_m2": 27.6}, "ground_state": {"method": "r²SCAN", "program": "dft", "energy_above_hull_meV_per_atom": 0, "magnetic_order": "none"}, "notes_on_the_results": {"notes": ["The plasma frequency is 2.28 eV in the ab plane and 3.07 along c, with a root mean square of 2.57. On their own k-mesh, these sums have 0.43 states per eV and atom at the Fermi level.", "The resistivity times λ is 27.6 × 10⁻¹⁶ Ω m² in the ab plane and 15.9 along c, with a harmonic mean of 22.2."]}, "run_times": {"this_property": ["r²SCAN single point with band energies, 5 runs (18 atoms, 216 k-points): from 9 s (bands at 40 k-points) to 34 s (bands at 320 k-points) on 16 vCPUs (AMD EPYC), summing to 1.7 min.", "BoltzTraP2, band interpolation and Boltzmann transport, 3 runs (18 atoms): from 3 s (9 bands, 40 irreducible k-points) to 4 s (9 bands, 210 irreducible k-points) on 4 vCPUs (Intel Xeon), summing to 11 s.", "Together these used 28 vCPU-minutes."]}}